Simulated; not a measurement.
{"title": "H dissolved in RhSi, between its sites and at its vacancies", "series": ["H in silicides, at vacancies", "H in silicides, between the sites", "Light impurities in RhSi, at Rh vacancies", "Light impurities in RhSi, at Si vacancies", "Light impurities in RhSi, between the sites"], "method": "Plane-wave PAW DFT in VASP 6.6.1, in a neutral periodic cell of the ideal crystal, of fixed size, with no spin–orbit coupling. The supercells have no spin, though PBEsol tested the guest's main structures for a moment. The learned potentials PET-OMat-S 1.0 and PET-MAD-S 1.6 proposed structures and shaped the optimiser's steps, and give none of the values. r²SCAN relaxed them with quicker settings: a coarse 2×2×2 k-mesh, a smearing of 0.2 eV, a cutoff of 400 eV, and softer PAW datasets, some with fewer semicore shells. Those also gave the guest's force constants, by central differences with the host held still. Its final energies are single points at 500 eV, with the recommended or harder datasets, on a 5×5×5 mesh in the coarse mesh's density (Harris's energy), extrapolated from a smearing of 0.1 eV to none. For those each structure was given any symmetry that it had within 0.1 Å, and stretched to those datasets' lattice, which was relaxed at 800 eV. r²SCAN+rVV10, PBEsol and RPBE gave single points at those structures on the coarse mesh, stretched to each one's own lattice (for r²SCAN+rVV10 only to first order, by the pressure), and take r²SCAN's correction for the mesh and its force constants. Each relaxed its own gases and elements.", "search": "Each potential relaxed the guest from starts all over the crystal and within 2.8 Å of each vacancy, and shook the lowest forms. Forms with a neighbour of another element in the vacancy, and the guest at that neighbour's site, were also sought. r²SCAN screened the unlike low ones by single points, and relaxed the likeliest. A lower form can be missed, and the guest meets no other defect or guest. Twenty random cases were searched again, harder and from another seed but with the same potentials. They gave no lower interstitial, and one trap that was 0.04 eV lower. ", "definitions": "A solution energy is that of putting one guest atom in the crystal, in the lowest form found, and is positive where that costs energy. It's static unless it has the zero-point energies, of the guest and the gas alone. At a vacancy the guest may take the empty site or lie beside it, and the removed atom joins its own pure element (face-centred cubic Rh; diamond-cubic Si), so those energies are lower in a crystal that is poor in that element, and the sites are not for one equilibrium. A binding energy is that gained when an interstitial guest meets a vacancy that is already there. A solubility is the guests per host atom in equilibrium with 1 bar of each named gas, for an ideal gas and guests that don't meet. Above about −2 it only says how far the guest's activity must fall for the solution to be dilute, and any compound that the guest forms with the host would cap it. Values at a temperature count the guest's own harmonic vibrations and its equivalent places, but not the host's vibrations, expansion, melting or changes of phase, which can be worth a decade or two. A relaxation volume is the defect's swelling of the crystal at a fixed shape: the rise in the cell's pressure times its volume, over the bulk modulus for an even scaling of the perfect crystal. A free crystal's can differ much where the crystal is anisotropic or its atoms shift under pressure, and a small one even in sign. The strain energy is roughly what the even swelling would release, and hasn't been taken off.", "known_errors": "We found no sound measurement for this sort of guest and host, so these values are unchecked. In tests, a still finer mesh moved solution and binding energies by up to 0.07 eV (6%) in eight cases, harder datasets at 600 eV by up to 0.04 eV (1%) in six, and a self-consistent density moved five solution energies by up to 0.03 eV (1%). Seventeen metals' vacancies were within 3% of a second program's. The fine mesh's own correction can be 0.6 eV (20 to 60%), so the other methods, which borrow it, aren't wholly independent. The cell's size wasn't tested. Relaxation volumes come from the coarse mesh, and were up to 12% off for five interstitials, and probably about 20% for copper's vacancy, though one doubtful test gave 50%.", "host": {"name": "RhSi", "structure": "MnP type", "space_group": "Pnma (62)", "r²SCAN lattice constants, Å": [5.548, 3.093, 6.38], "r²SCAN bulk modulus, under a uniform stretch with no relaxation, GPa": 228, "supercell": "96 sites, about 11 Å or more from their images", "formation energy, eV per atom": {"r²SCAN": -0.84, "r²SCAN+rVV10": -0.85, "PBEsol": -0.89, "RPBE": -0.8}, "r²SCAN mean Bader charges, e": {"Rh": -0.83, "Si": 0.83}}, "forms": {"as an interstitial": {"solution energy, eV": {"from H₂ gas": {"static": {"r²SCAN": 0.68, "r²SCAN+rVV10": 0.65, "PBEsol": 0.49, "RPBE": 0.79}, "with zero-point energies": {"r²SCAN": 0.71, "r²SCAN+rVV10": 0.68, "PBEsol": 0.52, "RPBE": 0.81}}}, "agreement": "r²SCAN, r²SCAN+rVV10, PBEsol and RPBE put the static solution energy from H₂ gas from 0.49 to 0.79 eV, a spread of 44% of r²SCAN's value.", "log₁₀ of the solubility in this form": {"under H₂": {"100 °C": {"r²SCAN": -12.6, "r²SCAN+rVV10": -12.2, "PBEsol": -10.1, "RPBE": -14.0}, "400 °C": {"r²SCAN": -8.5, "r²SCAN+rVV10": -8.3, "PBEsol": -7.2, "RPBE": -9.3}, "800 °C": {"r²SCAN": -6.5, "r²SCAN+rVV10": -6.4, "PBEsol": -5.7, "RPBE": -7.1}}}, "r²SCAN's lowest form": {"form": "The guest lies 1.8 Å from the nearest site, which is one of Rh.", "guest's nearest atoms' distances, Å": {"Rh": [1.79, 1.83, 1.83], "Si": [2.27, 2.27, 2.27]}, "guest's Bader charge, e": -0.08, "guest's Bader volume, Å³": 2.8, "quanta of the guest's vibrations, meV": [87, 113, 123], "relaxation volume, Å³": 2.8, "strain energy of the fixed cell, eV": 0.0, "atoms around the guest (x y z from it, Å)": "Rh 0.43 0.00 1.74; Rh 0.43 1.57 -0.83; Rh 0.43 -1.57 -0.83; Si -1.37 1.61 0.84; Si -1.37 -1.61 0.84; Si 2.27 0.00 0.10; Si -0.60 0.00 -2.39; Rh -2.33 1.56 -1.43; Rh -2.33 -1.56 -1.43; Rh -2.34 0.00 2.34; Si -3.35 0.00 0.09"}, "other low forms": [{"static energy over that form, eV": {"r²SCAN": 0.1, "r²SCAN+rVV10": 0.1, "PBEsol": 0.15, "RPBE": 0.11}, "in r²SCAN": {"form": "The guest lies 1.55 Å from the nearest site, which is one of Rh.", "guest's nearest atoms' distances, Å": {"Rh": [1.69, 1.69], "Si": [1.84, 2.09]}, "guest's Bader charge, e": -0.18, "guest's Bader volume, Å³": 3.1, "quanta of the guest's vibrations, meV": [30, 101, 198], "relaxation volume, Å³": 3.4, "strain energy of the fixed cell, eV": 0.01, "atoms around the guest (x y z from it, Å)": "Rh 0.06 1.69 0.00; Rh 0.06 -1.69 0.00; Si -1.00 0.00 1.55; Si 1.87 0.00 -0.94; Rh 0.05 0.00 -2.55; Si -1.71 1.57 -1.66; Si -1.71 -1.57 -1.66; Si 1.07 1.56 2.26; Si 1.07 -1.56 2.26; Rh -2.70 1.56 0.61; Rh -2.70 -1.56 0.61; Rh 2.83 1.57 0.60; Rh 2.83 -1.57 0.60"}}]}, "at the Rh vacancy": {"lone vacancy's formation energy, eV": {"r²SCAN": 2.95, "r²SCAN+rVV10": 3.01, "PBEsol": 2.87, "RPBE": 2.73}, "solution energy, with the making of the vacancy, eV": {"from H₂ gas": {"static": {"r²SCAN": 3.1, "r²SCAN+rVV10": 3.14, "PBEsol": 2.98, "RPBE": 3.04}, "with zero-point energies": {"r²SCAN": 3.16, "r²SCAN+rVV10": 3.2, "PBEsol": 3.05, "RPBE": 3.1}}}, "binding energy, eV": {"static": {"r²SCAN": 0.54, "r²SCAN+rVV10": 0.52, "PBEsol": 0.38, "RPBE": 0.48}, "with zero-point energies": {"r²SCAN": 0.5, "r²SCAN+rVV10": 0.48, "PBEsol": 0.34, "RPBE": 0.44}}, "agreement": "r²SCAN, r²SCAN+rVV10, PBEsol and RPBE put the static binding energy from 0.38 to 0.54 eV, a spread of 30% of r²SCAN's value.", "log₁₀ of the vacancies per host atom that would trap half of the guests": {"100 °C": {"r²SCAN": -7.0, "r²SCAN+rVV10": -6.8, "PBEsol": -4.9, "RPBE": -6.3}, "400 °C": {"r²SCAN": -3.9, "r²SCAN+rVV10": -3.8, "PBEsol": -2.8, "RPBE": -3.5}, "800 °C": {"r²SCAN": -2.4, "r²SCAN+rVV10": -2.3, "PBEsol": -1.7, "RPBE": -2.2}}, "in r²SCAN": {"form": "The guest lies 1.25 Å from the nearest site, which is one of Rh. Site with no atom of its own within 0.7 Å: Rh (1.2 Å from the guest).", "guest's nearest atoms' distances, Å": {"Rh": [1.68], "Si": [1.72]}, "guest's Bader charge, e": -0.38, "guest's Bader volume, Å³": 5.2, "quanta of the guest's vibrations, meV": [73, 126, 195], "relaxation volume, Å³": -0.5, "strain energy of the fixed cell, eV": 0.0, "atoms around the guest (x y z from it, Å)": "Rh 1.67 0.00 -0.20; Si 0.10 0.00 1.72; Si 0.75 -1.60 -1.71; Si 0.75 1.60 -1.71; Si -2.03 1.54 0.72; Si -2.03 -1.54 0.72; Rh -0.98 -3.12 -0.77; Rh -0.98 3.12 -0.77; Rh 1.79 1.58 2.40; Rh 1.79 -1.58 2.40; Si 0.03 3.12 1.46; Si 0.03 -3.12 1.46"}}, "at the Si vacancy": {"lone vacancy's formation energy, eV": {"r²SCAN": 3.05, "r²SCAN+rVV10": 3.2, "PBEsol": 3.27, "RPBE": 2.77}, "solution energy, with the making of the vacancy, eV": {"from H₂ gas": {"static": {"r²SCAN": 2.58, "r²SCAN+rVV10": 2.66, "PBEsol": 2.62, "RPBE": 2.55}, "with zero-point energies": {"r²SCAN": 2.6, "r²SCAN+rVV10": 2.68, "PBEsol": 2.65, "RPBE": 2.58}}}, "binding energy, eV": {"static": {"r²SCAN": 1.15, "r²SCAN+rVV10": 1.19, "PBEsol": 1.14, "RPBE": 1.01}, "with zero-point energies": {"r²SCAN": 1.15, "r²SCAN+rVV10": 1.19, "PBEsol": 1.14, "RPBE": 1.01}}, "agreement": "r²SCAN, r²SCAN+rVV10, PBEsol and RPBE put the static binding energy from 1.01 to 1.19 eV, a spread of 16% of r²SCAN's value.", "log₁₀ of the vacancies per host atom that would trap half of the guests": {"100 °C": {"r²SCAN": -15.8, "r²SCAN+rVV10": -16.4, "PBEsol": -15.7, "RPBE": -13.9}, "400 °C": {"r²SCAN": -8.8, "r²SCAN+rVV10": -9.2, "PBEsol": -8.8, "RPBE": -7.8}, "800 °C": {"r²SCAN": -5.5, "r²SCAN+rVV10": -5.7, "PBEsol": -5.6, "RPBE": -4.9}}, "in r²SCAN": {"form": "The guest lies 1.09 Å from the nearest site, which is one of Si. Site with no atom of its own within 0.7 Å: Si (1.1 Å from the guest).", "guest's nearest atoms' distances, Å": {"Rh": [1.79, 1.95, 1.95]}, "guest's Bader charge, e": -0.18, "guest's Bader volume, Å³": 4.5, "quanta of the guest's vibrations, meV": [87, 93, 141], "relaxation volume, Å³": -3.8, "strain energy of the fixed cell, eV": 0.01, "atoms around the guest (x y z from it, Å)": "Rh 0.71 0.00 -1.65; Rh 0.65 1.57 0.96; Rh 0.65 -1.57 0.96; Si 2.42 1.55 -0.71; Si 2.42 -1.55 -0.71; Si 1.67 0.00 2.47; Rh -2.18 1.53 1.59; Rh -2.18 -1.53 1.59; Rh -2.12 0.00 -2.33; Si -1.09 -3.00 0.02; Si -1.09 3.00 0.02; Si -3.09 -1.45 -0.66; Si -3.09 1.45 -0.66"}}}, "run_times": ["a perfect crystal, relaxed in r²SCAN in VASP, 4 runs (1 to 8 atoms): 74 to 798 s each on 32 vCPUs (AMD EPYC, Intel Xeon).", "a perfect crystal, relaxed in PBEsol in VASP, 3 runs (1 to 8 atoms): 35 to 871 s each on 32 vCPUs (AMD EPYC).", "a perfect crystal, relaxed in RPBE in VASP, 3 runs (1 to 8 atoms): 33 to 581 s each on 32 vCPUs (AMD EPYC, Intel Xeon).", "a perfect crystal, relaxed in r²SCAN+rVV10 in VASP, 3 runs (1 to 8 atoms): 77 to 952 s each on 32 vCPUs (AMD EPYC).", "a reference gas, relaxed in r²SCAN in VASP, with its vibrations (2 atoms): 197 s on 16 vCPUs (AMD EPYC).", "a reference gas, relaxed in PBEsol in VASP, with its vibrations (2 atoms): 195 s on 16 vCPUs (AMD EPYC).", "a reference gas, relaxed in RPBE in VASP, with its vibrations (2 atoms): 90 s on 16 vCPUs (AMD EPYC).", "a reference gas, relaxed in r²SCAN+rVV10 in VASP, with its vibrations (2 atoms): 550 s on 16 vCPUs (AMD EPYC).", "single points in r²SCAN and r²SCAN+rVV10 in VASP, with Bader charges by critic2, and r²SCAN's levels on the fine mesh, 11 runs (95 to 97 atoms): 1,908 to 5,907 s each on 32 vCPUs (AMD EPYC, Intel Xeon).", "a PBEsol single point in VASP, on the coarse mesh, 11 runs (95 to 97 atoms): 347 to 668 s each on 16 vCPUs (AMD EPYC, Intel Xeon).", "a RPBE single point in VASP, on the coarse mesh, 11 runs (95 to 97 atoms): 444 to 761 s each on 16 vCPUs (AMD EPYC).", "a search for forms and paths with the learned potential PET-OMat-S 1.0, which only proposes structures (97 atoms): 1,107 s on 8 vCPUs (AMD EPYC).", "a search for forms and paths with the learned potential PET-MAD-S 1.6, which only proposes structures (97 atoms): 1,853 s on 8 vCPUs (AMD EPYC).", "the choice of the next runs, with any further paths from the learned potential PET-OMat-S 1.0, 5 runs: 1 to 4 s each on 4 vCPUs (AMD EPYC, Intel Xeon).", "a r²SCAN single point in VASP, to screen a proposed structure, 36 runs (95 to 97 atoms): 274 to 651 s each on 16 vCPUs (AMD EPYC, Intel Xeon).", "a r²SCAN relaxation in VASP, with the guest's force constants, 9 runs (96 to 97 atoms): 821 to 1,530 s each on 32 vCPUs (AMD EPYC, Intel Xeon).", "a r²SCAN search for a saddle in VASP, with the guest's force constants and a descent to its ends, 4 runs (97 atoms): 1,554 to 2,573 s each on 32 vCPUs (AMD EPYC, Intel Xeon).", "PBEsol single points in VASP, with and without spin, 4 runs (96 to 97 atoms): 962 to 1,051 s each on 16 vCPUs (AMD EPYC, Intel Xeon).", "a search for single sites' forms with the learned potential PET-MAD-S 1.6, which only proposes structures, 2 runs (95 atoms): 319 to 357 s each on 4 vCPUs (AMD EPYC).", "a search for single sites' forms with the learned potential PET-OMat-S 1.0, which only proposes structures, 2 runs (95 atoms): 219 to 347 s each on 4 vCPUs (AMD EPYC).", "a r²SCAN relaxation in VASP, 2 runs (95 atoms): 449 to 1,461 s each on 32 vCPUs (AMD EPYC, Intel Xeon).", "a search for the guest's forms at a vacancy with the learned potential PET-OMat-S 1.0, which only proposes structures, 4 runs (96 atoms): 140 to 295 s each on 8 vCPUs (AMD EPYC, Intel Xeon).", "a search for the guest's forms at a vacancy with the learned potential PET-MAD-S 1.6, which only proposes structures, 2 runs (96 atoms): 185 to 241 s each on 8 vCPUs (AMD EPYC, Intel Xeon)."]}